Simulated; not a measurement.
{"series": "Adsorption of O on monoclinic ZrO₂(-111)", "what_changes": "how the surface is ended", "about": "These values are gathered from the members' own records, and the series may have further members that aren't given here. A pair of members is compared in the methods that have both. The methods disagree on it if two put it in opposite orders, each by more than any stated margin, and it's otherwise too close to tell if one is within that margin. Signs are counted likewise. A percentage is null where the mean size is within the margin. Agreement between methods doesn't show that they're right.", "quantities": [{"quantity": "adsorption energy, in eV", "methods_and_checks": ["Plane-wave PAW DFT, with one adsorbate in a periodic slab's cell. A learned potential proposed the poses, r²SCAN+rVV10 relaxed the best, and the other functionals took its lowest structure, which they relaxed again on metals and left as it was elsewhere, so another form may be lower in them. Each value is for the lowest structure found in which the adsorbate stays whole, counted from the clean slab and the free adsorbate, and is negative for binding. A member that reacted in every start, or in effect in its lowest structure, is missing. Reactions weren't searched for and no barrier was calculated, so a member with no remark on a lower product may be only metastable too. Members can also differ in their cell, as each one's coverage shows, and unlike surfaces in their slab's thickness and in how fully they're ended."], "members": [{"member": "bare monoclinic ZrO₂(-111)", "note": "0.8 per nm²; O bonded to the surface's Zr at 2.21 Å; its class is unchecked against measurements", "r²SCAN+rVV10": -2.77, "rev-vdW-DF2": -3.03, "RPBE-D3": -2.57, "HSE06-D3": -2.59, "ωB97M-V": -2.64}, {"member": "fluorinated monoclinic ZrO₂(-111), with 18.0 F per nm²", "note": "0.8 per nm²; O bonded to the surface's Zr at 2.24 Å, with 2 Zr–O and 2 Zr–F bonds of the slab opened, reaching below the outermost atoms; counted from a metastable form of the clean slab; its class is unchecked against measurements", "r²SCAN+rVV10": -1.73, "rev-vdW-DF2": -2.1, "RPBE-D3": -1.73, "HSE06-D3": -1.42, "ωB97M-V": -1.59}, {"member": "hydroxylated monoclinic ZrO₂(-111), with 4.5 bridging OH per nm²", "note": "0.8 per nm²; O bonded to the surface's Zr at 2.19 Å, with 1 Zr–O bond of the slab opened, reaching below the outermost atoms; its class is unchecked against measurements", "r²SCAN+rVV10": -2.66, "rev-vdW-DF2": -2.92, "RPBE-D3": -2.41, "HSE06-D3": -2.45, "ωB97M-V": -2.52}, {"member": "hydroxylated monoclinic ZrO₂(-111), with 2.3 terminal OH, 2.3 bridging OH and 2.3 H₂O per nm²", "note": "0.8 per nm²; O bonded to the surface's Zr at 2.14 Å, reaching below the outermost atoms; its class is unchecked against measurements", "r²SCAN+rVV10": -2.6, "rev-vdW-DF2": -2.87, "RPBE-D3": -2.36, "HSE06-D3": -2.42, "ωB97M-V": -2.45}], "agreement": {"margin": 0.05, "all methods": {"on_each_member's_sign": {"agree": 4, "disagree": 0}, "on_each_pair's_order": {"agree": 5, "disagree": 0, "too_close_to_tell": 1}}, "rev-vdW-DF2 against r²SCAN+rVV10": {"on_each_member's_sign": {"agree": 4, "disagree": 0}, "on_each_pair's_order": {"agree": 5, "disagree": 0, "too_close_to_tell": 1}, "mean_difference": -0.29, "mean_absolute_difference_as_percent_of_the_mean_size": 11.9, "mean_absolute_difference_in_changes_between_members_as_percent_of_their_mean_size": 10.7}, "RPBE-D3 against r²SCAN+rVV10": {"on_each_member's_sign": {"agree": 4, "disagree": 0}, "on_each_pair's_order": {"agree": 5, "disagree": 0, "too_close_to_tell": 1}, "mean_difference": 0.173, "mean_absolute_difference_as_percent_of_the_mean_size": 7.1, "mean_absolute_difference_in_changes_between_members_as_percent_of_their_mean_size": 24.8}, "HSE06-D3 against r²SCAN+rVV10": {"on_each_member's_sign": {"agree": 4, "disagree": 0}, "on_each_pair's_order": {"agree": 5, "disagree": 0, "too_close_to_tell": 1}, "mean_difference": 0.22, "mean_absolute_difference_as_percent_of_the_mean_size": 9.0, "mean_absolute_difference_in_changes_between_members_as_percent_of_their_mean_size": 13.2}, "ωB97M-V against r²SCAN+rVV10": {"on_each_member's_sign": {"agree": 4, "disagree": 0}, "on_each_pair's_order": {"agree": 6, "disagree": 0}, "mean_difference": 0.14, "mean_absolute_difference_as_percent_of_the_mean_size": 5.7, "mean_absolute_difference_in_changes_between_members_as_percent_of_their_mean_size": 1.9}}}]}